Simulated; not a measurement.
{"formula": "RhPtGa", "space_group": "Pnma", "property": "Bader charges", "method": {"name": "r²SCAN, with Bader's analysis of the density", "program": "our DFT code", "known_error": "In our tests on over 100 crystals, our DFT code's and VASP's mean charges of an element differed by 0.01 e in the median, and by about 0.3 e at most, in perchlorates, where our DFT code's match a calculation with all the electrons."}, "notes": ["A Bader charge is not an oxidation state: in a salt it's usually smaller, and in an alloy it also counts how the atoms share the space.", "Our own script averages the atoms' charges, and gives any maximum of the density on a bond between two like atoms of a non-metal or metalloid to those atoms.", "Electrons between the atoms, as in an electride, count as an atom's unless the density has a maximum there.", "The values leave out spin–orbit coupling."], "caution": "The crystal's structure or ground state is in some doubt; see the notes after the results.", "values": {"mean_charges_e": {"Rh": -0.18, "Pt": -0.66, "Ga": 0.83}, "mean_basin_volumes_Å3": {"Rh": 15.1, "Pt": 17.7, "Ga": 10.2}}, "structure": {"cell": {"a": 5.44, "b": 4.054, "c": 7.778}, "sites": [["Rh", "4c", 0.0388, 0.25, 0.216], ["Pt", "4c", 0.1667, 0.25, 0.5682], ["Ga", "4c", 0.1893, 0.25, 0.8965]], "relaxed_in": "r²SCAN", "starting_structure": "a guess, made by putting other elements into another crystal's structure, and relaxing or resizing it with learned potentials"}, "ground_state": {"method": "r²SCAN", "program": "our DFT code", "energy_above_hull_meV_per_atom": 0, "magnetic_order": "ferromagnetic"}, "notes_on_the_results": {"notes": ["The remaining notes are on the crystal's structure and ground state.", "DFT often gives a metal weak moments that the real one lacks, so this one's may not be real.", "Spin–orbit coupling takes the ground state's density of states at the Fermi level from 0.51 to 0.61 per eV per atom."]}, "run_times": {"this_property": ["Our DFT code, r²SCAN single point with Bader charges (12 atoms, 540 k-points, spin-polarised): 43 s on 16 vCPUs (AMD EPYC)."]}}